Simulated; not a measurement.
{"property": "nucleation of a metal on a surface: a small cluster, flat against heaped", "metal": "Sb", "atoms": 4, "substrate": "monolayer WSe₂", "series": ["Sb clusters on monolayer WSe₂, by the number of atoms", "Clusters of 4 atoms on monolayer WSe₂, by the metal", "Clusters of 4 Sb atoms, by the substrate"], "slab": "It's one free-standing layer. Its cell has 48 atoms.", "method": "Plane-wave PAW DFT in our DFT code, with a dipole correction, a 2×2 k-mesh and 0.03 eV of Gaussian smearing, from which the energies are extrapolated to none. r²SCAN+rVV10 (cutoff 450 eV) chose the structures. PBEsol (420 eV) and rev-vdW-DF2 (420 eV) relaxed those again wherever they give a value, with no wider search. Each of these has its own lattice constant. HSE06+D3(BJ) (420 eV) gives single points on r²SCAN+rVV10's structures. r²SCAN+rVV10 in VASP (600 eV) gives single points on r²SCAN+rVV10's structures, for which two starts of the spins were tried. In our DFT code each final energy had a search for lower electronic states with collinear spins, which doesn't try every magnetic order. There is no spin–orbit, zero-point or thermal term, and no vibrations were calculated. The free atom is in each method's lowest state, which needn't be the real atom's.", "search": "The learned potentials PET-MAD-S v1.6.0 and PET-OMat-S v1.0.0 (with D3) and a third one relaxed 450 random, grown and altered starts, and any that split or came within 4.3 Å of its periodic image was dropped. r²SCAN+rVV10 at 450 eV on a 1×1 k-mesh shifted off Γ began to relax 15 of their low structures, and went on with 8, of which 4 had the full settings. A potential also chose some of the relaxations' steps, but every structure here ends on DFT's own forces (at most 0.06 eV/Å, or 0.08 in the other relaxed methods).", "definitions": "A cluster is heaped if an atom sits on top of others, or stands over 1.2 Å above one and clearly further from the slab, so an upright one counts. Any other is called flat, and can be tilted, puckered or even three-dimensional. Either may be a saddle. One under which a bond of the slab has parted counts apart, as reacted. Reactions, alloying and defects weren't searched for. But for their difference, the energies are of the lower of flat and heaped, and a positive binding is a gain.", "known_errors": "This method missed our own marks against measurements. In r²SCAN+rVV10, dimers' binding on metals had a median error of 47% (0.09 eV; always guessing the measured median gives 34%), too strong in 6 of 14, with the right sign in 10 of 11 changes over 0.1 eV. Lone atoms' binding, nearly all on metals, had a median error of 26% (0.53 eV; always guessing the measured median gives 15%), too strong in 21 of 26, with the right sign in 48 of 62 changes over 0.1 eV. Whether the flat cluster of six is the lower gave the observed wetting in 50 of 59 pairs, and wrongly said 'wets' in 9 and 'does not wet' in 0, while guessing that metals alone are wetted gets 50. No nitride, silica or passivated face was among these. A search of twice the effort from another seed, on 25 random pairs of this sort, ended over 0.1 eV lower for 8 of 129 structures and as much higher for 1 (by at most 1.2 eV, or 11% of that one's binding against free atoms). It found 6 forms that the first hadn't, and missed 3. With a denser mesh (and a metal one layer thicker) or a wider sheet, the binding per atom of 12 clusters of four against free atoms moved by at most 0.09 eV (2%). Heaped less flat moved by at most 0.11 eV (10% of its mean size), but for one case whose new search missed the lowest heap, by 2.0 eV.", "energies_eV": {"heaped less flat, for the whole cluster (positive if flat is lower)": {"r²SCAN+rVV10": -1.63, "PBEsol": -1.87, "rev-vdW-DF2": -1.68, "HSE06+D3(BJ)": -1.53, "r²SCAN+rVV10 in VASP": -1.63}, "binding per atom, against lone adatoms": {"r²SCAN+rVV10": 2.16, "PBEsol": 2.45, "rev-vdW-DF2": 2.26, "HSE06+D3(BJ)": 2.09}, "binding of the last atom, against a lone adatom": {"r²SCAN+rVV10": 3.59, "PBEsol": 3.99, "rev-vdW-DF2": 3.64}, "binding per atom, against free atoms": {"r²SCAN+rVV10": 2.41, "PBEsol": 2.69, "rev-vdW-DF2": 2.56, "HSE06+D3(BJ)": 2.58, "r²SCAN+rVV10 in VASP": 2.39}, "binding against two clusters, of 2 and 2 atoms": {"r²SCAN+rVV10": 3.3, "PBEsol": 3.4, "rev-vdW-DF2": 2.91, "HSE06+D3(BJ)": 3.25}}, "agreement_on_the_sign": {"heaped less flat, for the whole cluster (positive if flat is lower)": "all 4 methods agree", "binding per atom, against lone adatoms": "all 4 methods agree"}, "structures_in_r²SCAN+rVV10": {"surface_cell_ang": [[13.2, 0.0], [6.6, 11.43]], "flat": {"shape": "planar", "raised_atoms": 0, "distances_between_neighbours_ang": [2.77, 2.77, 2.77, 2.77], "each_atom's_nearest_in_the_slab_ang": ["Se 3.67", "Se 4.16", "Se 4.16", "Se 3.70"], "heights_over_the_clean_slab's_highest_atom_but_H_ang": [3.28, 3.92, 3.92, 3.23], "largest_move_of_a_slab_atom_but_H_ang": 0.01, "bader_charge_e": 0.1, "atoms'_Hirshfeld_moments_muB": [0.6, -0.6, -0.6, 0.6], "moment_of_the_cell_muB": 0.0, "highest_filled_and_lowest_empty_level_on_the_mesh_from_the_vacuum_eV": [-5.11, -3.97], "binding_within_the_cluster_lifted_off_and_frozen_eV": 7.32, "binding_of_that_frozen_cluster_to_the_slab_eV": 0.69, "distance_to_its_periodic_image_ang": 9.4, "atoms_from_its_middle_ang": ["Sb -1.64 -0.96 -0.31", "Sb -0.96 1.65 0.34", "Sb 0.97 -1.65 0.33", "Sb 1.63 0.95 -0.36"], "nearest_slab_atoms_ang": ["Se -0.21 -0.12 -3.59", "Se 1.44 2.75 -3.59", "Se 3.10 -0.12 -3.59", "Se -1.86 -2.97 -3.59", "Se -3.51 -0.12 -3.59", "Se 1.44 -2.97 -3.58", "Se -1.86 2.74 -3.58"]}, "heaped": {"shape": "three-dimensional", "raised_atoms": 1, "distances_between_neighbours_ang": [2.82, 2.82, 2.82, 2.83, 2.83, 2.83], "each_atom's_nearest_in_the_slab_ang": ["Se 3.88", "Se 3.88", "Se 3.88", "Se 5.83"], "heights_over_the_clean_slab's_highest_atom_but_H_ang": [3.5, 3.5, 3.5, 5.82], "largest_move_of_a_slab_atom_but_H_ang": 0.01, "bader_charge_e": 0.07, "atoms'_Hirshfeld_moments_muB": [0.0, 0.0, 0.0, 0.0], "moment_of_the_cell_muB": 0.0, "highest_filled_and_lowest_empty_level_on_the_mesh_from_the_vacuum_eV": [-5.44, -3.35], "binding_within_the_cluster_lifted_off_and_frozen_eV": 9.06, "binding_of_that_frozen_cluster_to_the_slab_eV": 0.58, "distance_to_its_periodic_image_ang": 10.4, "atoms_from_its_middle_ang": ["Sb -1.40 0.82 -0.58", "Sb -0.01 -1.63 -0.58", "Sb 1.42 0.80 -0.58", "Sb 0.00 0.00 1.74"], "nearest_slab_atoms_ang": ["Se 0.00 0.00 -4.10", "Se -1.65 2.86 -4.08", "Se 3.30 0.00 -4.08", "Se -1.65 -2.86 -4.08", "Se 1.65 2.86 -4.08", "Se -3.30 0.00 -4.08", "Se 1.65 -2.86 -4.08"]}}, "states_in_HSE06+D3(BJ)": {"flat": {"moment_of_the_cell_muB": 0.0, "highest_filled_and_lowest_empty_level_on_the_mesh_from_the_vacuum_eV": [-5.27, -3.8]}, "heaped": {"moment_of_the_cell_muB": 0.0, "highest_filled_and_lowest_empty_level_on_the_mesh_from_the_vacuum_eV": [-5.62, -3.14]}, "clean slab": {"band_edges_from_the_vacuum_on_a_3x3_mesh_through_Gamma_eV": [-5.48, -3.44]}, "D3's_part_of_heaped_less_flat_which_can_jump_with_coordination_eV": 0.28}, "lone_adatom": {"binding_against_the_free_atom_eV": {"r²SCAN+rVV10": 0.25, "PBEsol": 0.24, "rev-vdW-DF2": 0.3, "HSE06+D3(BJ)": 0.49}, "in_r²SCAN+rVV10": {"each_atom's_nearest_in_the_slab_ang": ["Se 3.72"], "heights_over_the_clean_slab's_highest_atom_but_H_ang": [3.2], "largest_move_of_a_slab_atom_but_H_ang": 0.0, "bader_charge_e": 0.05, "atoms'_Hirshfeld_moments_muB": [2.7], "moment_of_the_cell_muB": 3.0, "highest_filled_and_lowest_empty_level_on_the_mesh_from_the_vacuum_eV": [-5.35, -3.6]}}, "free_atom's_unpaired_electrons": {"r²SCAN+rVV10": 3.0, "PBEsol": 3.0, "rev-vdW-DF2": 3.0, "HSE06+D3(BJ)": 3.0, "r²SCAN+rVV10 in VASP": 3.0}, "clean_slab_in_r²SCAN+rVV10": {"band_edges_from_the_vacuum_on_a_3x3_mesh_through_Gamma_eV": [-5.35, -3.64]}, "other_runs": "Those of the lone adatom, the clean slab and the other references are in this pair's record of two atoms, and each smaller cluster's in its own.", "run_times": ["relaxations with a learned potential, and not DFT, 5 runs (52 atoms): 1 to 15 s each on one shared H100.", "search for a cluster's structures on the learned potential PET-MAD-S v1.6.0 (52 atoms): 204 s on 8 vCPUs (Intel Xeon).", "search for a cluster's structures on the learned potential PET-OMat-S v1.0.0 (52 atoms): 276 s on 8 vCPUs (AMD EPYC).", "r²SCAN+rVV10 points of a first look at a cluster, in our DFT code, 6 runs (52 atoms): 77 to 137 s each on 8 vCPUs (AMD EPYC).", "r²SCAN+rVV10 points of a first look at a cluster (first steps chosen on PET-MAD-S v1.6.0, corrected to them), in our DFT code, 5 runs (52 atoms): 99 to 187 s each on 8 vCPUs (AMD EPYC).", "r²SCAN+rVV10 points of a first look at a cluster (first steps chosen on PET-OMat-S v1.0.0, corrected to them), in our DFT code, 4 runs (52 atoms): 108 to 279 s each on 8 vCPUs (AMD EPYC, Intel Xeon).", "r²SCAN+rVV10 points that relax a cluster, in our DFT code, 2 runs (52 atoms): 144 to 218 s each on 8 vCPUs (AMD EPYC, AMD EPYC 9755).", "r²SCAN+rVV10 points that relax a cluster (first steps chosen on PET-MAD-S v1.6.0, corrected to them), in our DFT code (52 atoms): 308 s on 8 vCPUs (Intel Xeon).", "r²SCAN+rVV10 points that relax a cluster (first steps chosen on PET-OMat-S v1.0.0, corrected to them), in our DFT code (52 atoms): 351 s on 8 vCPUs (Intel Xeon).", "r²SCAN+rVV10 points that relax a cluster, with the search for lower states (first steps chosen on PET-MAD-S v1.6.0, corrected to them), in our DFT code, 2 runs (52 atoms): 273 to 1,430 s each on 16 vCPUs (AMD EPYC, Intel Xeon).", "r²SCAN+rVV10 points that relax a cluster, with the search for lower states (first steps chosen on PET-OMat-S v1.0.0, corrected to them), in our DFT code (52 atoms): 1,052 s on 16 vCPUs (AMD EPYC).", "r²SCAN+rVV10 points that relax a cluster, with the search for lower states, in our DFT code (52 atoms): 836 s on 16 vCPUs (Intel Xeon).", "PBEsol points that relax a cluster, with the search for lower states (first steps chosen on PET-MAD-S v1.6.0, corrected to them), in our DFT code (52 atoms): 791 s on 16 vCPUs (AMD EPYC).", "rev-vdW-DF2 points that relax a cluster, with the search for lower states (first steps chosen on PET-MAD-S v1.6.0, corrected to them), in our DFT code (52 atoms): 390 s on 16 vCPUs (Intel Xeon).", "HSE06+D3(BJ) single point of a cluster on its slab, with the search for lower states, in our DFT code, 2 runs (52 atoms): 1,062 to 1,807 s each on 32 vCPUs (AMD EPYC, AMD EPYC 9755).", "r²SCAN+rVV10 single points of a cluster lifted off its slab, with the search for lower states, in our DFT code, 2 runs (4 atoms): 45 to 184 s each on 8 vCPUs (AMD EPYC 9755, Intel Xeon).", "PBEsol points that relax a cluster, with the search for lower states, in our DFT code (52 atoms): 78 s on 16 vCPUs (AMD EPYC).", "rev-vdW-DF2 points that relax a cluster, with the search for lower states, in our DFT code (52 atoms): 105 s on 16 vCPUs (AMD EPYC)."]}